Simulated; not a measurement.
{"material": "F-43m TiPtSn(110) on P4₂/mnm PbO₂(100)", "family": "junctions of semiconductors and insulators", "design": {"substrate": "PbO2", "film": "TiPtSn", "fit": 1}, "method": "Our DFT code. r²SCAN+rVV10 with PAW at 480 eV and a dipole correction, on two stoichiometric slabs that meet at one interface, in vacuum. A metal's slab is about 12 Å thick, and another's about 18 to 22 Å, or less in the densest crystals. The learned potential PET-MAD, with D3, thins the strained film, relaxes each slab's far face, and searches the placings of a few stored endings. It moves a magnetic metal, and some other magnets, only as a whole, and those thin as a usual metal does. For up to three pairs of endings, DFT then relaxes up to 6 Å on each side of the interface, with the rest of the film rigid, and the same atoms of each slab alone. The values are those of the pair with the highest work of separation less the cost of its two cuts, which is the potential's less what the bare slabs gain in DFT. Band edges are the unstrained bulk crystals' in HSE06, plus spin–orbit shifts from r²SCAN in VASP where an element is as heavy as Cu (in a magnet, only with Se, Br, Te or I). They are lined up by the atoms' potentials in each slab's middle, and followed to the interface along any field there. Where a metal's carriers enter r²SCAN's own bands, they are read just behind the relaxed atoms. The crystals were relaxed once beforehand in VASP's r²SCAN+rVV10, and PET-MAD ranked their faces.", "check_against_measurements": {"summary": "The valence offsets were compared with published measurements on 103 pairs, whatever face was measured, and the conduction offsets on 40, many of them derived from measured gaps. They were 0.91 and 0.93 eV off (root mean square). Half of the valence offsets were within 0.38 eV, but 19 missed by over 1 eV, and the worst by 3.9 eV. Sorted afterwards, those with a face that is said to be made neutral by a partly filled plane, or with a warning of a field, did no better than predicting no change, and those with a gap of over 6 eV were about 1.2 eV off. The work and the dipole are unchecked. About a fifth of the library was added after this comparison: most of its magnets, ordered alloys and semimetals, every crystal of over 24 atoms, and those with Pr, Nd or a noble gas.", "properties": {"valence offset": {"bar": "missed, with a mean error in a change of 0.92 eV, against a bar of 0.35 and 1.76 for predicting no change", "least_change_taken_as_resolved": "0.95 eV"}, "conduction offset": {"bar": "missed, with a mean error in a change of 0.70 eV, against a bar of 0.35 and 1.42 for predicting no change", "least_change_taken_as_resolved": "0.95 eV"}}}, "known_limit": "Our DFT code often warns that a k-mesh, which is shifted off Γ, lacks the crystal's symmetry. For 107 bulk crystals with that warning, the HSE06 gaps were within 0.1 eV of VASP's. Its effect on the slabs is untested.", "no_result": "PbO₂ has no gap in HSE06 with spin–orbit coupling.", "run_times": ["r²SCAN+rVV10 potentials and edges of a bulk crystal in our DFT code, 2 runs (3 to 6 atoms): 5 to 19 s each on 16 vCPUs (AMD EPYC, Intel Xeon).", "HSE06 band edges of a bulk crystal in our DFT code, 2 runs (3 to 6 atoms): 8 to 9 s each on 16 vCPUs (AMD EPYC).", "structure search with the learned potential PET-MAD and D3 (147 atoms): 390 s on 16 vCPUs (AMD EPYC)."]}